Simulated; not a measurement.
{"material": "Fm-3m NdTe(100) on Pm-3m K₃OI(100)", "family": "metals on semiconductors and insulators", "design": {"substrate": "K3OI", "film": "NdTe", "fit": 1}, "method": "One abrupt interface between two stoichiometric slabs in vacuum, at 0 K, with the film strained to the substrate. Indices are on the axes of each space group's standard setting. Each crystal was relaxed beforehand in r²SCAN+rVV10 in VASP. The learned potential PET-MAD ranked its faces and endings, and with D3 chose the arrangement, and but for magnetic metals and some other magnets set the film's thinning and inner displacements and each slab's far face, which DFT holds as they are. r²SCAN+rVV10 in our DFT code (PAW, 480 eV, dipole correction) relaxed up to 6 Å on each side of the interface, and the same atoms of each slab alone, for up to three pairs of endings. The values are those of the pair with the highest work of separation less the cost of its two cuts, which is the potential's less what the bare slabs gain in DFT. Band edges are those of the unstrained bulk crystals in HSE06, plus any spin–orbit shift from r²SCAN in VASP, lined up by the atoms' potentials in each slab's middle, and followed to the interface along any field there.", "check_against_measurements": {"summary": "The barriers were compared with published measurements on 249 pairs, whatever face was measured and with a pair's two barriers related by its measured gap, and were 0.45 eV off for electrons and 0.53 for holes (root mean square), with the largest misses on wide gaps. Their differences between two substrates under one metal beat predicting none, though for electrons only narrowly without the gaps of over 5 eV, but those between two metals on one substrate didn't: they were 0.44 eV off against 0.38, though 70% of those measured at 0.2 eV or more had the right sign. The works were compared with those of 62 pairs, mostly from liquid drops on ceramics or glass and then raised by 28% (the median by which the solid metals' calculated surface energies exceed their liquids' measured surface tensions), and were 0.76 J/m² too high on average, most of all on nitrides, SiC and diamond, and their differences were worse than predicting none (1.04 against 0.54 J/m²). The dipole is unchecked. Where two metals' barriers were calculated to differ by 0.65 eV or more, the measured difference was typically a third of that, so a ranking of metals is the calculation's, and may not hold in real contacts. The 25 electron barriers that were calculated at 0.6 eV or less, with 1.5 eV or more for holes, were 0.5 eV too low on average. About a fifth of the library was added after this comparison: most of its magnets, ordered alloys and semimetals, every crystal of over 24 atoms, and those with Pr, Nd or a noble gas. Eleven electron barriers with those metals, seven of them Cr's, were then 0.77 eV off, or 0.43 without Cr on BN, which was 2.2 eV too low. Three more were stopped unfinished.", "properties": {"electron barrier": {"bar": "missed, with an error in a change of substrate of 0.63 eV, against a bar of 0.40 and 1.31 for predicting no change", "least_change_taken_as_resolved": "0.65 eV"}, "hole barrier": {"bar": "missed, with an error in a change of substrate of 0.80 eV, against a bar of 0.40 and 1.71 for predicting no change", "least_change_taken_as_resolved": "0.8 eV"}}, "failed": {"a barrier's change between two metals on one substrate": "an error of 0.44 eV, against a bar of 0.40 and 0.38 for predicting no change", "work of separation": "an error in a change of 1.04 J/m², against a bar of 0.45 and 0.54 for predicting no change"}}, "known_limit": "Against measurements of liquid metals on crystals with a gap, this method's works of separation did worse than predicting no change. They are those of ideal, clean faces, and can be many times the measured ones, above all on diamond, SiC and nitrides.", "warnings": ["The 4f electrons of Nd are held in the core, as for a trivalent atom, by pslibrary's PAW files with an added f projector that was set by agreement with VASP.", "Nothing tests how far the two crystals would react in time, or whether this interface could be grown. Other faces, endings or oxygen contents can give very different values."], "caution": "Some of these results are doubtful; see the notes after them.", "substrate": {"formula": "K3OI", "space_group": "Pm-3m", "lattice_lengths_A": [5.258, 5.258, 5.258], "face": "(100)", "cells_in_the_ending": 1, "outer_planes_before_relaxing": "K₂O, KI at 2.6 Å", "on_the_relaxed_bare_face": "each element's outermost atom lies at a depth of 0.0 Å for K, 0.2 Å for O and 2.7 Å for I", "hse06_gap_eV": 2.36, "r2scan_rvv10_gap_without_spin_orbit_coupling_eV": 1.57, "spin_orbit_coupling_included": true, "bare_ionisation_energy_eV": 3.18, "bare_electron_affinity_eV": 0.82}, "film": {"formula": "NdTe", "space_group": "Fm-3m", "lattice_lengths_A": [6.339, 6.339, 6.339], "face": "(100)", "cells_in_the_ending": 1, "outer_planes_before_relaxing": "NdTe, NdTe at 3.2 Å", "on_the_relaxed_bare_face": "each element's outermost atom lies at a depth of 0.0 Å for Te and 0.4 Å for Nd", "note": "The lattice lengths are the unstrained crystal's, and the bare levels the strained film's.", "bare_work_function_eV": 2.85}, "fit": "5 cells of NdTe(100) on 4 of K₃OI(100), with [031] along [010], in 110.6 Å² and 120 atoms; the film is strained by +4.9% and +4.9% in the plane and −1.3% along its normal", "values": {"electron_barrier_eV": 0.13, "hole_barrier_eV": 2.23, "work_of_separation_J_per_m2": 1.51, "shortest_distance_across_A": 2.07, "interface_dipole_eV": 1.9}, "standard_errors": {"electron_barrier_eV": 0.2, "hole_barrier_eV": 0.2, "interface_dipole_eV": 0.2}, "definitions": {"electron_barrier_eV": "The substrate's conduction edge less the Fermi level.", "hole_barrier_eV": "The Fermi level less the substrate's valence edge.", "work_of_separation_J_per_m2": "The energy to part the interface into two relaxed slabs, with the film still strained.", "shortest_distance_across_A": "The shortest distance between an atom of the substrate and one of the film.", "interface_dipole_eV": "How far joining raises the film's levels against the substrate's, from where a common vacuum level puts them.", "standard_errors": "Rough allowances for tied endings, a field in a slab, charge in r²SCAN's bands or a semimetal's gap on the k-mesh. They aren't statistical, and leave out the method's own error."}, "search": ["the learned potential PET-MAD, with D3's dispersion, relaxed 32 placings of 2 pairs of endings, and has a work of separation of 1.50 J/m² for this one", "K₃OI ends, before relaxing and in one cell of its face, in K₂O, KI at 2.6 Å", "NdTe ends, before relaxing and in one cell of its face, in NdTe, NdTe at 3.2 Å", "the potential has no spin, and was given La in place of Nd"], "other_endings": ["in the same DFT with K₃OI ending in KI, K₂O at 2.6 Å, which ranks 1.24 J/m² behind: electron barrier 0.83 eV, hole barrier 1.52 eV, dipole +0.72 eV and work of separation 0.27 J/m², with a bare ionisation energy of 3.65 eV for K₃OI and Te–K nearest across (its joined cell's furthest atom, of Nd, moved 0.35 Å)"], "bonding": "shortest distance across 2.07 Å (Nd–O, the film's atom first); contacts within 1.17 times their covalent radii and 0.7 Å of both atoms' shortest: Nd–O 3.6 per nm² at 2.07–2.10 Å, Te–K 9.0 per nm² at 3.47–3.86 Å, Nd–K 1.8 per nm² at 4.15–4.21 Å", "structure": {"cell_A": [[10.516, 0.0, 0.0], [0.0, 10.516, 0.0], [0.0, 0.0, 46.08]], "symbols": "K I K K O K I K K O K I K K O K I K K O K I K K O K I K K O K I K K O K I K K O K I K K O K I K K O K I K K O K I K K O K I K K O K I K K O K I K K O K I K K O Nd Te Nd Te Nd Te Nd Te Nd Te Nd Te Nd Te Nd Te Nd Te Nd Te Nd Te Nd Te Nd Te Nd Te Nd Te Nd Te Nd Te Nd Te Nd Te Nd Te", "substrate_atoms": 80, "positions_from_the_learned_potential_A": [[2.63, 2.63, 7.07], [10.51, 0.0, 7.16], [0.01, 2.64, 9.65], [2.62, 0.0, 9.66], [2.63, 2.63, 9.59], [2.63, 2.63, 12.25], [0.0, 0.0, 12.25], [0.0, 2.63, 14.88], [2.63, 0.0, 14.88], [2.63, 2.63, 14.88], [2.63, 2.63, 17.51], [0.0, 0.0, 17.51], [0.0, 2.63, 20.14], [2.63, 0.0, 20.14], [2.63, 2.63, 20.14], [2.63, 2.64, 22.58], [0.07, 0.16, 22.9], [7.82, 0.05, 26.08], [0.79, 9.06, 26.1], [2.67, 0.05, 26.98], [2.63, 7.89, 7.07], [10.51, 5.26, 7.16], [0.01, 7.89, 9.65], [2.62, 5.26, 9.66], [2.63, 7.89, 9.59], [2.63, 7.89, 12.25], [0.0, 5.26, 12.25], [0.0, 7.89, 14.88], [2.63, 5.26, 14.88], [2.63, 7.89, 14.88], [2.63, 7.89, 17.51], [0.0, 5.26, 17.51], [0.0, 7.89, 20.14], [2.63, 5.26, 20.14], [2.63, 7.89, 20.14], [2.61, 7.87, 22.61], [0.09, 5.15, 22.74], [9.45, 5.78, 26.04], [0.77, 1.9, 26.09], [0.58, 4.18, 27.08], [7.89, 2.63, 7.07], [5.25, 0.0, 7.16], [5.27, 2.64, 9.65], [7.88, 0.0, 9.66], [7.89, 2.63, 9.59], [7.89, 2.63, 12.25], [5.26, 0.0, 12.25], [5.26, 2.63, 14.88], [7.89, 0.0, 14.88], [7.89, 2.63, 14.88], [7.89, 2.63, 17.51], [5.26, 0.0, 17.51], [5.26, 2.63, 20.14], [7.89, 0.0, 20.14], [7.89, 2.63, 20.14], [7.88, 2.66, 22.64], [5.21, 0.06, 22.95], [4.44, 1.65, 26.09], [4.5, 8.65, 26.08], [6.76, 2.24, 26.97], [7.89, 7.89, 7.07], [5.25, 5.26, 7.16], [5.27, 7.89, 9.65], [7.88, 5.26, 9.66], [7.89, 7.89, 9.59], [7.89, 7.89, 12.25], [5.26, 5.26, 12.25], [5.26, 7.89, 14.88], [7.89, 5.26, 14.88], [7.89, 7.89, 14.88], [7.89, 7.89, 17.51], [5.26, 5.26, 17.51], [5.26, 7.89, 20.14], [7.89, 5.26, 20.14], [7.89, 7.89, 20.14], [7.89, 7.87, 22.71], [5.15, 5.17, 22.78], [2.59, 5.33, 26.04], [6.29, 4.68, 26.12], [4.66, 6.35, 27.09], [10.01, 1.08, 38.64], [0.54, 4.23, 39.01], [0.54, 4.24, 35.71], [10.0, 1.09, 35.58], [9.99, 0.95, 32.46], [0.53, 4.19, 32.45], [0.51, 4.22, 29.14], [9.99, 0.99, 29.1], [1.59, 7.39, 38.64], [2.65, 0.03, 39.01], [2.64, 0.04, 35.71], [1.59, 7.4, 35.58], [1.45, 7.4, 32.46], [2.68, 0.02, 32.41], [2.65, 0.0, 29.08], [1.54, 7.39, 29.1], [5.8, 9.49, 38.64], [6.85, 2.13, 39.01], [6.85, 2.14, 35.71], [5.79, 9.5, 35.58], [5.92, 9.47, 32.46], [6.86, 2.17, 32.4], [6.91, 2.2, 29.03], [5.86, 9.56, 29.1], [7.9, 5.28, 38.64], [8.96, 8.44, 39.01], [8.95, 8.45, 35.71], [7.9, 5.3, 35.58], [7.92, 5.42, 32.48], [8.95, 8.45, 32.58], [8.94, 8.42, 29.52], [7.9, 5.35, 29.16], [3.7, 3.18, 38.64], [4.75, 6.34, 39.01], [4.74, 6.34, 35.71], [3.69, 3.19, 35.58], [3.7, 3.18, 32.5], [4.7, 6.35, 32.45], [4.75, 6.42, 29.14], [3.7, 3.21, 29.14]], "relaxed_positions_A": [[2.63, 2.63, 7.07], [10.51, 0.0, 7.16], [0.01, 2.64, 9.65], [2.62, 0.0, 9.66], [2.63, 2.63, 9.59], [2.63, 2.63, 12.25], [0.0, 0.0, 12.25], [0.0, 2.63, 14.88], [2.63, 0.0, 14.88], [2.63, 2.63, 14.88], [2.63, 2.63, 17.51], [0.0, 0.0, 17.51], [0.0, 2.63, 20.14], [2.63, 0.0, 20.14], [2.63, 2.63, 20.14], [2.64, 2.68, 22.62], [0.02, 0.1, 22.8], [7.9, 0.16, 26.24], [0.86, 8.97, 26.23], [2.67, -0.03, 27.1], [2.63, 7.89, 7.07], [10.51, 5.26, 7.16], [0.01, 7.89, 9.65], [2.62, 5.26, 9.66], [2.63, 7.89, 9.59], [2.63, 7.89, 12.25], [0.0, 5.26, 12.25], [0.0, 7.89, 14.88], [2.63, 5.26, 14.88], [2.63, 7.89, 14.88], [2.63, 7.89, 17.51], [0.0, 5.26, 17.51], [0.0, 7.89, 20.14], [2.63, 5.26, 20.14], [2.63, 7.89, 20.14], [2.62, 7.85, 22.62], [-0.04, 5.21, 22.65], [9.4, 5.68, 26.13], [0.9, 1.89, 26.25], [0.5, 4.16, 27.18], [7.89, 2.63, 7.07], [5.25, 0.0, 7.16], [5.27, 2.64, 9.65], [7.88, 0.0, 9.66], [7.89, 2.63, 9.59], [7.89, 2.63, 12.25], [5.26, 0.0, 12.25], [5.26, 2.63, 14.88], [7.89, 0.0, 14.88], [7.89, 2.63, 14.88], [7.89, 2.63, 17.51], [5.26, 0.0, 17.51], [5.26, 2.63, 20.14], [7.89, 0.0, 20.14], [7.89, 2.63, 20.14], [7.88, 2.64, 22.64], [5.27, 0.0, 22.84], [4.49, 1.53, 26.22], [4.57, 8.63, 26.21], [6.77, 2.25, 27.07], [7.89, 7.89, 7.07], [5.25, 5.26, 7.16], [5.27, 7.89, 9.65], [7.88, 5.26, 9.66], [7.89, 7.89, 9.59], [7.89, 7.89, 12.25], [5.26, 5.26, 12.25], [5.26, 7.89, 14.88], [7.89, 5.26, 14.88], [7.89, 7.89, 14.88], [7.89, 7.89, 17.51], [5.26, 5.26, 17.51], [5.26, 7.89, 20.14], [7.89, 5.26, 20.14], [7.89, 7.89, 20.14], [7.92, 7.89, 22.69], [5.31, 5.26, 22.68], [2.57, 5.3, 26.26], [6.19, 4.65, 26.2], [4.66, 6.36, 27.19], [10.0, 1.07, 38.67], [0.54, 4.22, 39.04], [0.54, 4.23, 35.74], [10.0, 1.08, 35.61], [9.95, 1.0, 32.54], [0.51, 4.22, 32.56], [0.46, 4.17, 29.26], [9.96, 0.98, 29.28], [1.59, 7.38, 38.67], [2.65, 0.02, 39.04], [2.64, 0.02, 35.74], [1.59, 7.39, 35.61], [1.53, 7.42, 32.55], [2.64, 0.04, 32.53], [2.67, -0.01, 29.2], [1.5, 7.36, 29.31], [5.8, 9.48, 38.67], [6.85, 2.12, 39.04], [6.85, 2.13, 35.74], [5.79, 9.49, 35.61], [5.84, 9.48, 32.55], [6.84, 2.14, 32.52], [6.86, 2.24, 29.16], [5.84, 9.56, 29.3], [7.9, 5.27, 38.67], [8.96, 8.43, 39.04], [8.95, 8.44, 35.74], [7.9, 5.28, 35.61], [7.87, 5.33, 32.56], [8.93, 8.42, 32.6], [8.88, 8.4, 29.57], [7.87, 5.34, 29.34], [3.7, 3.17, 38.67], [4.75, 6.33, 39.04], [4.74, 6.33, 35.74], [3.69, 3.18, 35.61], [3.7, 3.21, 32.56], [4.71, 6.35, 32.56], [4.71, 6.39, 29.26], [3.66, 3.19, 29.3]], "largest_force_eV_per_A": 0.046}, "notes_on_the_results": {"warnings": ["The Fermi level has reached r²SCAN's own conduction band, whose carriers hold it back, so the barriers are less sure. The edges are read just behind the relaxed atoms.", "The joined cell has rearranged, moving an atom of O in K₃OI by 4.6 Å, and another search could end elsewhere.", "The crystals have begun to react or mix, and the values include that. These atoms have lost at least half of their shortest bonds to their own crystal, and are bonded to the other: 1 K of K₃OI (from O to Nd) and 2 K of K₃OI (from O to Te)."]}, "run_times": ["structure search with the learned potential PET-MAD and D3 (120 atoms): 314 s on 16 vCPUs (AMD EPYC).", "r²SCAN+rVV10 potentials and edges of a bulk crystal in our DFT code (5 atoms): 9 s on 16 vCPUs (AMD EPYC).", "HSE06 band edges of a bulk crystal in our DFT code (5 atoms): 16 s on 16 vCPUs (Intel Xeon).", "r²SCAN+rVV10 relaxation of a slab in our DFT code, 5 runs (40 to 120 atoms): 52 to 637 s each on 16 vCPUs (AMD EPYC, Intel Xeon).", "r²SCAN+rVV10 single point of a slab in our DFT code, 5 runs (40 to 120 atoms): 65 to 1,262 s each on 16 vCPUs (Intel Xeon)."]}